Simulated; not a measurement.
{"formula": "Sr3Ga5", "space_group": "Cmcm", "property": "orbital make-up of the electronic states", "method": {"name": "r²SCAN, with Löwdin's projections of the states", "program": "our DFT code", "known_error": "In our tests on 61 crystals, our DFT code and VASP agreed within 0.05 eV on a centre and 1 point on a share nine times in ten, but another choice of orbitals often changes a share by 10 to 60% of itself, and typically moves a centre by 0.1 eV, or by 0.3 for an early metal's d and 0.7 for a metal's p."}, "notes": ["Our DFT code projects the states on free atoms' orbitals, made orthogonal by Löwdin's method, and our own script averages over energy, so counts and shares are approximate.", "A shell's centre is the mean energy of the middle 80% of its filled states, over all its element's atoms, and its marks are the means around their 10% and 90% points. Its count includes its share of the bonds, so a formally empty shell has one too.", "Energies are from the Fermi level, and states are counted down to −17 eV. A shell may have gaps between its marks, so its centre is a mean and needn't be a level. Weight in a distant band can pull a mark far out, and the centre too.", "Densities of states are of both spins, and are converged to about 5%, except beside narrow peaks and in dips. Those at the Fermi level are averaged over about 0.1 eV, so beside a steep edge they take in its tail.", "The rest of the states lies in shells that aren't named, such as most elements' outer s, or in no orbital, as between the atoms. Most metals' empty p shells aren't projected on, so their neighbours' counts and shares take in part of that weight.", "The empty d shell of Sr is projected on for the shares, and not for the counts.", "The d shell of Sr is wide enough to take in part of the neighbours' states, so its weight at the Fermi level can be too high."], "values": {"filled_shells": {"Ga 4s": {"electrons_per_atom": 1.3, "centre_eV": -6.1, "lower_mark_eV": -8.5, "upper_mark_eV": -2.7}, "Ga 4p": {"electrons_per_atom": 2.5, "centre_eV": -2.17, "lower_mark_eV": -6.4, "upper_mark_eV": -0.5}}, "states_at_the_fermi_level_per_eV_per_atom": 0.27, "mean_states_per_eV_per_atom_in_ranges_from_the_fermi_level": {"−1.5 to 0 eV": 0.56, "−0.3 to 0 eV": 0.33, "0 to 0.3 eV": 0.23, "0 to 1.5 eV": 0.43}, "shares_at_the_fermi_level_percent": {"Ga 4p": 57, "Sr 4d": 34, "Ga 4s": 5, "the rest": 4}, "states_at_the_fermi_level_per_eV_per_atom_of_its_element": {"Sr 4d": 0.24, "Ga 4s": 0.022, "Ga 4p": 0.24}}, "structure": {"cell": {"a": 4.62, "b": 11.211, "c": 15.568}, "sites": [["Sr", "4c", 0, 0.1249, 0.25], ["Sr", "8f", 0, 0.4101, 0.1078], ["Ga", "4c", 0, 0.8268, 0.25], ["Ga", "8f", 0, 0.121, 0.0323], ["Ga", "8f", 0, 0.2916, 0.5974]], "relaxed_in": "r²SCAN", "starting_structure": "a guess, made by putting other elements into another crystal's structure, and relaxing or resizing it with learned potentials"}, "ground_state": {"method": "r²SCAN", "program": "our DFT code", "energy_above_hull_meV_per_atom": 33, "magnetic_order": "none"}, "notes_on_the_results": {"notes": ["Within 1.5 eV of the Fermi level the density of states, per eV and atom and averaged over about 0.1 eV, is highest (0.83) at −0.75 eV. It stays above half of that from −1.88 to −0.33 eV, which reaches beyond those 1.5 eV. Within 1.5 eV of the Fermi level it is lowest (0.20) at +0.50 eV."]}, "run_times": {"this_property": ["Our DFT code, r²SCAN single point with density of states, 2 runs (16 atoms, 192 k-points, 1,125-point k-mesh for the density of states): 57 to 61 s each on 16 vCPUs (AMD EPYC).", "Of these, the runs added for the analysis of the shells (methods run: r²SCAN) used 15 vCPU-minutes.", "Of these, the runs added for the analysis of the Fermi level (methods run: r²SCAN) used 16 vCPU-minutes.", "A calculation may also rest on runs that weren't added for it."]}}